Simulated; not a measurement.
{"material": "P2₁/m HfS₃(001) on F-43m AlAs(110)", "family": "junctions of semiconductors and insulators", "design": {"substrate": "AlAs", "film": "HfS3", "fit": 1}, "method": "One abrupt interface between two stoichiometric slabs in vacuum, at 0 K, with the film strained to the substrate. Indices are on the axes of each space group's standard setting. Each crystal was relaxed beforehand in r²SCAN+rVV10 in VASP. The learned potential PET-MAD ranked its faces and endings, and with D3 chose the arrangement, and but for magnetic metals and some other magnets set the film's thinning and inner displacements and each slab's far face, which DFT holds as they are. r²SCAN+rVV10 in our DFT code (PAW, 480 eV, dipole correction) relaxed up to 6 Å on each side of the interface, and the same atoms of each slab alone, for up to three pairs of endings. The values are those of the pair with the highest work of separation less the cost of its two cuts, which is the potential's less what the bare slabs gain in DFT. Band edges are those of the unstrained bulk crystals in HSE06, plus any spin–orbit shift from r²SCAN in VASP, lined up by the atoms' potentials in each slab's middle, and followed to the interface along any field there.", "check_against_measurements": {"summary": "The valence offsets were compared with published measurements on 103 pairs, whatever face was measured, and the conduction offsets on 40, many of them derived from measured gaps. They were 0.91 and 0.93 eV off (root mean square). Half of the valence offsets were within 0.38 eV, but 19 missed by over 1 eV, and the worst by 3.9 eV. Sorted afterwards, those with a face that is said to be made neutral by a partly filled plane, or with a warning of a field, did no better than predicting no change, and those with a gap of over 6 eV were about 1.2 eV off. The work and the dipole are unchecked. About a fifth of the library was added after this comparison: most of its magnets, ordered alloys and semimetals, every crystal of over 24 atoms, and those with Pr, Nd or a noble gas.", "properties": {"valence offset": {"bar": "missed, with a mean error in a change of 0.92 eV, against a bar of 0.35 and 1.76 for predicting no change", "least_change_taken_as_resolved": "0.95 eV"}, "conduction offset": {"bar": "missed, with a mean error in a change of 0.70 eV, against a bar of 0.35 and 1.42 for predicting no change", "least_change_taken_as_resolved": "0.95 eV"}}}, "known_limit": "Our DFT code often warns that a k-mesh, which is shifted off Γ, lacks the crystal's symmetry. For 107 bulk crystals with that warning, the HSE06 gaps were within 0.1 eV of VASP's. Its effect on the slabs is untested.", "warnings": ["Nothing tests how far the two crystals would react in time, or whether this interface could be grown. Other faces, endings or oxygen contents can give very different values."], "substrate": {"formula": "AlAs", "space_group": "F-43m", "lattice_lengths_A": [5.667, 5.667, 5.667], "face": "(110)", "cells_in_the_ending": 1, "outer_planes_before_relaxing": "AlAs, AlAs at 2.0 Å", "on_the_relaxed_bare_face": "each element's outermost atom lies at a depth of 0.0 Å for As and 0.7 Å for Al", "hse06_gap_eV": 1.98, "r2scan_rvv10_gap_without_spin_orbit_coupling_eV": 1.76, "spin_orbit_coupling_included": true, "bare_ionisation_energy_eV": 5.74, "bare_electron_affinity_eV": 3.76}, "film": {"formula": "HfS3", "space_group": "P2_1/m", "lattice_lengths_A": [5.096, 3.591, 8.996], "face": "(001)", "cells_in_the_ending": 1, "outer_planes_before_relaxing": "S₂, Hf at 1.6 Å, S at 2.5 Å", "on_the_relaxed_bare_face": "each element's outermost atom lies at a depth of 0.0 Å for S and 1.6 Å for Hf", "note": "The lattice lengths are the unstrained crystal's, and the bare levels the strained film's.", "hse06_gap_eV": 1.94, "r2scan_rvv10_gap_without_spin_orbit_coupling_eV": 1.41, "spin_orbit_coupling_included": true, "bare_ionisation_energy_eV": 6.4, "bare_electron_affinity_eV": 4.47}, "fit": "4 cells of HfS₃(001) on 3 of AlAs(110), with [010] along [1-1-2], in 68.1 Å² and 150 atoms; the film is strained by −3.4% and −3.7% in the plane and +2.5% along its normal", "values": {"valence_offset_eV": -0.72, "conduction_offset_eV": -0.76, "work_of_separation_J_per_m2": 0.25, "shortest_distance_across_A": 3.38, "interface_dipole_eV": -0.06, "alignment": "staggered (type II), with the lower conduction edge in HfS₃ and the higher valence edge in AlAs"}, "standard_errors": {}, "definitions": {"valence_offset_eV": "The film's valence edge less the substrate's.", "conduction_offset_eV": "The film's conduction edge less the substrate's.", "work_of_separation_J_per_m2": "The energy to part the interface into two relaxed slabs, with the film still strained.", "shortest_distance_across_A": "The shortest distance between an atom of the substrate and one of the film.", "interface_dipole_eV": "How far joining raises the film's levels against the substrate's, from where a common vacuum level puts them."}, "search": ["the learned potential PET-MAD, with D3's dispersion, relaxed 32 placings, and has a work of separation of 0.22 J/m² for this one", "AlAs ends, before relaxing and in one cell of its face, in AlAs, AlAs at 2.0 Å", "HfS₃ ends, before relaxing and in one cell of its face, in S₂, Hf at 1.6 Å, S at 2.5 Å"], "other_endings": [], "bonding": "shortest distance across 3.38 Å (S–As, the film's atom first); contacts within 1.17 times their covalent radii and 0.7 Å of both atoms' shortest: none", "structure": {"cell_A": [[4.007, 5.667, 0.0], [-8.015, 5.667, 0.0], [0.0, 0.0, 57.6]], "symbols": "Al As Al As Al As Al As Al As Al As Al As Al As Al As Al As Al As Al As Al As Al As Al As Al As Al As Al As Al As Al As Al As Al As Al As Al As Al As Al As Al As S S Hf S S Hf S S S S Hf S S Hf S S S S Hf S S Hf S S S S Hf S S Hf S S S S Hf S S Hf S S S S Hf S S Hf S S S S Hf S S Hf S S S S Hf S S Hf S S S S Hf S S Hf S S S S Hf S S Hf S S S S Hf S S Hf S S S S Hf S S Hf S S", "substrate_atoms": 54, "positions_from_the_learned_potential_A": [[-4.01, 5.24, 7.51], [-2.01, 9.75, 6.83], [-2.0, 8.52, 8.95], [-4.01, 7.09, 9.06], [-4.01, 5.65, 11.07], [-2.0, 9.89, 11.03], [-2.0, 8.5, 13.05], [-4.01, 7.08, 13.05], [-4.01, 5.67, 15.05], [-6.01, 4.25, 15.05], [-2.0, 8.5, 17.06], [-4.01, 7.08, 17.06], [-4.01, 5.66, 19.04], [-2.01, 9.9, 19.06], [-2.01, 8.51, 21.12], [-4.02, 7.1, 21.04], [-4.02, 5.25, 22.6], [-2.01, 9.73, 23.24], [-4.01, 10.91, 7.51], [2.0, 4.08, 6.83], [2.0, 2.85, 8.95], [-0.0, 1.43, 9.06], [-4.01, 11.32, 11.07], [2.0, 4.22, 11.03], [2.0, 2.83, 13.05], [0.0, 1.42, 13.05], [0.0, 0.0, 15.05], [2.0, 4.25, 15.05], [2.0, 2.83, 17.06], [0.0, 1.42, 17.06], [-4.01, 11.32, 19.05], [2.0, 4.23, 19.08], [1.99, 2.86, 21.16], [-0.01, 1.42, 21.06], [-4.02, 10.92, 22.63], [1.99, 4.09, 23.28], [-0.0, 5.24, 7.51], [-2.01, 4.08, 6.83], [-2.0, 2.85, 8.95], [-0.0, 7.09, 9.06], [0.0, 5.65, 11.07], [-2.0, 4.22, 11.03], [-2.0, 2.83, 13.05], [-0.0, 7.08, 13.05], [-0.0, 5.67, 15.05], [-2.0, 4.25, 15.05], [-2.0, 2.83, 17.06], [0.0, 7.08, 17.06], [-0.0, 5.65, 19.04], [-2.01, 4.23, 19.07], [-2.02, 2.84, 21.13], [-0.01, 7.08, 21.04], [-0.02, 5.24, 22.61], [-2.03, 4.06, 23.25], [-4.87, 9.59, 50.75], [0.82, 5.55, 50.77], [0.99, 7.57, 49.18], [2.99, 6.15, 48.24], [-0.01, 6.15, 47.29], [1.99, 4.73, 46.36], [2.15, 6.76, 44.77], [3.83, 5.54, 44.76], [0.08, 6.11, 41.64], [1.76, 4.89, 41.65], [1.92, 6.91, 40.05], [-4.09, 11.16, 39.11], [0.92, 5.5, 38.16], [-5.1, 9.74, 37.22], [3.08, 6.1, 35.63], [0.75, 7.72, 35.63], [1.0, 5.46, 32.5], [2.68, 4.24, 32.51], [2.85, 6.26, 30.92], [0.85, 7.68, 29.98], [1.85, 4.84, 29.03], [-0.15, 6.27, 28.09], [-3.94, 11.06, 26.41], [1.75, 7.05, 26.55], [-0.86, 6.76, 50.75], [-3.18, 8.39, 50.77], [-3.02, 10.4, 49.18], [-1.01, 8.98, 48.24], [-4.02, 8.98, 47.29], [-2.02, 7.57, 46.36], [-1.86, 9.59, 44.77], [-0.18, 8.38, 44.76], [-3.93, 8.94, 41.64], [-2.25, 7.73, 41.65], [-2.09, 9.75, 40.05], [-0.08, 8.33, 39.11], [-3.09, 8.33, 38.16], [-1.09, 6.91, 37.22], [-0.93, 8.94, 35.63], [-3.26, 10.56, 35.63], [-3.0, 8.29, 32.5], [-1.32, 7.07, 32.51], [-1.16, 9.09, 30.92], [-3.17, 10.51, 29.98], [-2.16, 7.67, 29.03], [-4.17, 9.09, 28.1], [0.05, 8.24, 26.42], [-2.25, 9.87, 26.63], [-6.87, 6.76, 50.75], [-1.18, 2.72, 50.77], [-1.01, 4.73, 49.18], [0.99, 3.32, 48.24], [-2.02, 3.32, 47.29], [-0.01, 1.9, 46.36], [0.14, 3.92, 44.77], [1.83, 2.71, 44.76], [-1.93, 3.28, 41.64], [-0.25, 2.06, 41.65], [-0.08, 4.08, 40.05], [-6.1, 8.33, 39.11], [-1.09, 2.66, 38.16], [-7.1, 6.91, 37.22], [1.07, 3.27, 35.63], [-1.25, 4.89, 35.63], [-1.0, 2.62, 32.5], [0.68, 1.4, 32.51], [0.84, 3.42, 30.92], [-1.15, 4.84, 29.97], [-0.16, 2.0, 29.03], [-2.16, 3.42, 28.09], [-6.08, 8.3, 26.6], [-0.35, 4.29, 26.45], [-2.87, 3.92, 50.75], [-5.19, 5.55, 50.77], [-5.02, 7.57, 49.18], [-3.02, 6.15, 48.24], [-6.02, 6.15, 47.29], [-4.02, 4.73, 46.36], [-3.86, 6.76, 44.77], [-2.18, 5.54, 44.76], [-5.94, 6.11, 41.64], [-4.26, 4.89, 41.65], [-4.09, 6.91, 40.05], [-2.09, 5.49, 39.11], [-5.09, 5.5, 38.16], [-3.09, 4.08, 37.22], [-2.94, 6.1, 35.63], [-5.26, 7.72, 35.63], [-5.01, 5.46, 32.5], [-3.33, 4.24, 32.51], [-3.16, 6.26, 30.92], [-5.16, 7.67, 29.98], [-4.16, 4.84, 29.03], [-6.17, 6.26, 28.11], [-2.05, 5.48, 26.58], [-4.38, 7.12, 26.4]], "relaxed_positions_A": [[-4.01, 5.24, 7.51], [-2.01, 9.75, 6.83], [-2.0, 8.52, 8.95], [-4.01, 7.09, 9.06], [-4.01, 5.65, 11.07], [-2.0, 9.89, 11.03], [-2.0, 8.5, 13.05], [-4.01, 7.08, 13.05], [-4.01, 5.67, 15.05], [-6.01, 4.25, 15.05], [-2.0, 8.5, 17.06], [-4.01, 7.08, 17.06], [-4.01, 5.66, 19.04], [-2.01, 9.9, 19.07], [-2.01, 8.52, 21.13], [-4.02, 7.1, 21.05], [-4.02, 5.26, 22.62], [-2.01, 9.74, 23.25], [-4.01, 10.91, 7.51], [2.0, 4.08, 6.83], [2.0, 2.85, 8.95], [-0.0, 1.43, 9.06], [-4.01, 11.32, 11.07], [2.0, 4.22, 11.03], [2.0, 2.83, 13.05], [0.0, 1.42, 13.05], [0.0, 0.0, 15.05], [2.0, 4.25, 15.05], [2.0, 2.83, 17.06], [0.0, 1.42, 17.06], [-4.01, 11.33, 19.05], [2.0, 4.23, 19.08], [1.99, 2.86, 21.15], [-0.01, 1.43, 21.06], [-4.02, 10.93, 22.64], [1.99, 4.08, 23.28], [-0.0, 5.24, 7.51], [-2.01, 4.08, 6.83], [-2.0, 2.85, 8.95], [-0.0, 7.09, 9.06], [0.0, 5.65, 11.07], [-2.0, 4.22, 11.03], [-2.0, 2.83, 13.05], [0.0, 7.08, 13.05], [0.0, 5.67, 15.05], [-2.0, 4.25, 15.05], [-2.0, 2.83, 17.06], [0.0, 7.08, 17.06], [-0.0, 5.65, 19.04], [-2.01, 4.23, 19.08], [-2.01, 2.84, 21.14], [-0.01, 7.09, 21.05], [-0.02, 5.25, 22.62], [-2.02, 4.07, 23.26], [-4.87, 9.6, 50.78], [0.83, 5.56, 50.79], [0.99, 7.57, 49.2], [3.0, 6.15, 48.26], [-0.01, 6.15, 47.31], [1.99, 4.74, 46.38], [2.15, 6.76, 44.79], [3.83, 5.55, 44.78], [0.08, 6.12, 41.66], [1.76, 4.9, 41.67], [1.93, 6.92, 40.08], [-4.09, 11.16, 39.13], [0.92, 5.5, 38.18], [-5.09, 9.75, 37.24], [3.08, 6.11, 35.65], [0.75, 7.73, 35.65], [1.01, 5.46, 32.52], [2.69, 4.24, 32.53], [2.85, 6.26, 30.94], [0.85, 7.68, 29.98], [1.85, 4.85, 29.04], [-0.15, 6.27, 28.08], [-3.93, 11.06, 26.39], [1.76, 7.04, 26.55], [-0.86, 6.76, 50.78], [-3.18, 8.39, 50.79], [-3.01, 10.41, 49.2], [-1.01, 8.99, 48.26], [-4.01, 8.99, 47.31], [-2.01, 7.57, 46.38], [-1.85, 9.6, 44.79], [-0.17, 8.38, 44.78], [-3.93, 8.95, 41.66], [-2.25, 7.73, 41.67], [-2.08, 9.75, 40.08], [-0.08, 8.33, 39.13], [-3.09, 8.33, 38.18], [-1.09, 6.92, 37.24], [-0.93, 8.94, 35.65], [-3.25, 10.56, 35.65], [-3.0, 8.29, 32.52], [-1.32, 7.08, 32.53], [-1.15, 9.09, 30.94], [-3.17, 10.51, 29.99], [-2.16, 7.68, 29.04], [-4.17, 9.09, 28.09], [0.06, 8.24, 26.41], [-2.24, 9.86, 26.63], [-6.87, 6.76, 50.78], [-1.17, 2.72, 50.79], [-1.01, 4.74, 49.2], [0.99, 3.32, 48.26], [-2.01, 3.32, 47.31], [-0.01, 1.9, 46.38], [0.15, 3.93, 44.79], [1.83, 2.72, 44.78], [-1.92, 3.28, 41.66], [-0.24, 2.06, 41.67], [-0.08, 4.08, 40.08], [-6.09, 8.33, 39.13], [-1.08, 2.67, 38.18], [-7.1, 6.92, 37.24], [1.08, 3.27, 35.65], [-1.25, 4.89, 35.65], [-1.0, 2.63, 32.52], [0.68, 1.41, 32.53], [0.85, 3.43, 30.94], [-1.15, 4.84, 29.98], [-0.15, 2.01, 29.04], [-2.15, 3.43, 28.08], [-6.08, 8.31, 26.59], [-0.36, 4.29, 26.44], [-2.86, 3.93, 50.78], [-5.18, 5.56, 50.79], [-5.02, 7.57, 49.2], [-3.01, 6.15, 48.26], [-6.02, 6.15, 47.31], [-4.02, 4.74, 46.38], [-3.86, 6.76, 44.79], [-2.18, 5.55, 44.78], [-5.93, 6.12, 41.66], [-4.25, 4.9, 41.67], [-4.08, 6.92, 40.08], [-2.08, 5.5, 39.13], [-5.09, 5.5, 38.18], [-3.09, 4.08, 37.24], [-2.93, 6.11, 35.65], [-5.26, 7.73, 35.65], [-5.0, 5.46, 32.52], [-3.32, 4.24, 32.53], [-3.16, 6.26, 30.94], [-5.16, 7.68, 29.99], [-4.16, 4.85, 29.04], [-6.16, 6.26, 28.09], [-2.06, 5.49, 26.57], [-4.38, 7.13, 26.39]], "largest_force_eV_per_A": 0.02}, "notes_on_the_results": {"warnings": ["In the slab of HfS₃, the elements' potentials have shifted from the bulk's by amounts that differ by 0.27 eV, and their mean places its edges."]}, "run_times": ["structure search with the learned potential PET-MAD and D3 (150 atoms): 189 s on 16 vCPUs (Intel Xeon).", "r²SCAN+rVV10 potentials and edges of a bulk crystal in our DFT code, 2 runs (2 to 8 atoms): 4 to 7 s each on 16 vCPUs (AMD EPYC, Intel Xeon).", "HSE06 band edges of a bulk crystal in our DFT code, 2 runs (2 to 8 atoms): 6 to 13 s each on 16 vCPUs (AMD EPYC, Intel Xeon).", "r²SCAN+rVV10 relaxation of a slab in our DFT code, 3 runs (54 to 150 atoms): 27 to 218 s each on 16 vCPUs (Intel Xeon).", "r²SCAN+rVV10 single point of a slab in our DFT code, 3 runs (54 to 150 atoms): 21 to 253 s each on 16 vCPUs (AMD EPYC, Intel Xeon)."]}